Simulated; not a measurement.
{"material": "Pnma Ca₂Sn(100) on R-3m B₆O(10-11)", "family": "junctions of semiconductors and insulators", "design": {"substrate": "B6O", "film": "Ca2Sn", "fit": 1}, "method": "One abrupt interface between two stoichiometric slabs in vacuum, at 0 K, with the film strained to the substrate. Indices are on the axes of each space group's standard setting. Each crystal was relaxed beforehand in r²SCAN+rVV10 in VASP. The learned potential PET-MAD ranked its faces and endings, and with D3 chose the arrangement, and but for magnetic metals and some other magnets set the film's thinning and inner displacements and each slab's far face, which DFT holds as they are. r²SCAN+rVV10 in our DFT code (PAW, 480 eV, dipole correction) relaxed up to 6 Å on each side of the interface, and the same atoms of each slab alone, for up to three pairs of endings. The values are those of the pair with the highest work of separation less the cost of its two cuts, which is the potential's less what the bare slabs gain in DFT. Band edges are those of the unstrained bulk crystals in HSE06, plus any spin–orbit shift from r²SCAN in VASP, lined up by the atoms' potentials in each slab's middle, and followed to the interface along any field there.", "check_against_measurements": {"summary": "The valence offsets were compared with published measurements on 103 pairs, whatever face was measured, and the conduction offsets on 40, many of them derived from measured gaps. They were 0.91 and 0.93 eV off (root mean square). Half of the valence offsets were within 0.38 eV, but 19 missed by over 1 eV, and the worst by 3.9 eV. Sorted afterwards, those with a face that is said to be made neutral by a partly filled plane, or with a warning of a field, did no better than predicting no change, and those with a gap of over 6 eV were about 1.2 eV off. The work and the dipole are unchecked. About a fifth of the library was added after this comparison: most of its magnets, ordered alloys and semimetals, every crystal of over 24 atoms, and those with Pr, Nd or a noble gas.", "properties": {"valence offset": {"bar": "missed, with a mean error in a change of 0.92 eV, against a bar of 0.35 and 1.76 for predicting no change", "least_change_taken_as_resolved": "0.95 eV"}, "conduction offset": {"bar": "missed, with a mean error in a change of 0.70 eV, against a bar of 0.35 and 1.42 for predicting no change", "least_change_taken_as_resolved": "0.95 eV"}}}, "warnings": ["Nothing tests how far the two crystals would react in time, or whether this interface could be grown. Other faces, endings or oxygen contents can give very different values."], "caution": "Some of these results are doubtful; see the notes after them.", "substrate": {"formula": "B6O", "space_group": "R-3m", "lattice_lengths_A": [5.373, 5.373, 12.259], "face": "(10-11)", "cells_in_the_ending": 1, "outer_planes_before_relaxing": "B₂O, B₂ at 0.8 Å, B₄ at 1.6 Å, B₂ at 2.5 Å", "on_the_relaxed_bare_face": "each element's outermost atom lies at a depth of 0.0 Å for O and 0.3 Å for B", "hse06_gap_eV": 2.8, "r2scan_rvv10_gap_without_spin_orbit_coupling_eV": 2.11, "spin_orbit_coupling_included": false, "bare_ionisation_energy_eV": 6.8, "bare_electron_affinity_eV": 4.0}, "film": {"formula": "Ca2Sn", "space_group": "Pnma", "lattice_lengths_A": [7.907, 5.04, 9.531], "face": "(100)", "cells_in_the_ending": 1, "outer_planes_before_relaxing": "Ca, Ca at 1.1 Å, Sn₂ at 1.8 Å, Ca at 2.5 Å", "on_the_relaxed_bare_face": "each element's outermost atom lies at a depth of 0.0 Å for Ca and 1.1 Å for Sn", "note": "The lattice lengths are the unstrained crystal's, and the bare levels the strained film's.", "hse06_gap_eV": 0.38, "r2scan_rvv10_gap_without_spin_orbit_coupling_eV": 0.31, "spin_orbit_coupling_included": true, "bare_ionisation_energy_eV": 2.3, "bare_electron_affinity_eV": 1.92}, "fit": "1 cell of Ca₂Sn(100) on 2 of B₆O(10-11), with [010] along [1-10-1], in 47.0 Å² and 148 atoms; the film is strained by +2.8% and −4.9% in the plane and +1.0% along its normal", "values": {"valence_offset_eV": 1.77, "conduction_offset_eV": -0.65, "work_of_separation_J_per_m2": 2.37, "shortest_distance_across_A": 2.14, "interface_dipole_eV": -2.73, "alignment": "straddling (type I), with the lower conduction edge in Ca₂Sn and the higher valence edge in Ca₂Sn"}, "standard_errors": {"valence_offset_eV": 0.06, "conduction_offset_eV": 0.06, "interface_dipole_eV": 0.06}, "definitions": {"valence_offset_eV": "The film's valence edge less the substrate's.", "conduction_offset_eV": "The film's conduction edge less the substrate's.", "work_of_separation_J_per_m2": "The energy to part the interface into two relaxed slabs, with the film still strained.", "shortest_distance_across_A": "The shortest distance between an atom of the substrate and one of the film.", "interface_dipole_eV": "How far joining raises the film's levels against the substrate's, from where a common vacuum level puts them.", "standard_errors": "Rough allowances for tied endings, a field in a slab, charge in r²SCAN's bands or a semimetal's gap on the k-mesh. They aren't statistical, and leave out the method's own error."}, "search": ["the learned potential PET-MAD, with D3's dispersion, relaxed 32 placings, and has a work of separation of 2.61 J/m² for this one", "B₆O ends, before relaxing and in one cell of its face, in B₂O, B₂ at 0.8 Å, B₄ at 1.6 Å, B₂ at 2.5 Å", "Ca₂Sn ends, before relaxing and in one cell of its face, in Ca, Ca at 1.1 Å, Sn₂ at 1.8 Å, Ca at 2.5 Å"], "other_endings": [], "bonding": "shortest distance across 2.14 Å (Ca–O, the film's atom first); contacts within 1.17 times their covalent radii and 0.7 Å of both atoms' shortest: Ca–O 6.4 per nm² at 2.14–2.37 Å, Ca–B 10.6 per nm² at 2.42–2.92 Å, Sn–B 4.3 per nm² at 2.53–2.54 Å", "structure": {"cell_A": [[5.13, 0.0, 0.0], [-0.496, 9.155, 0.0], [0.0, 0.0, 53.76]], "symbols": "O B B B B B B B B B B B B O O B B B B B B B B B B B B O O B B B B B B B B B B B B O O B B B B B B B B B B B B O O B B B B B B B B B B B B O O B B B B B B B B B B B B O O B B B B B B B B B B B B O O B B B B B B B B B B B B O Ca Ca Sn Sn Ca Ca Ca Ca Sn Sn Ca Ca Ca Ca Sn Sn Ca Ca Ca Ca Sn Sn Ca Ca Ca Ca Sn Sn Ca Ca Ca Ca Sn Sn Ca Ca", "substrate_atoms": 112, "positions_from_the_learned_potential_A": [[0.65, 0.4, 7.11], [-0.07, 3.11, 7.42], [3.69, 2.27, 7.41], [3.6, 3.96, 7.83], [0.03, 1.42, 7.83], [0.99, 2.71, 8.71], [0.05, 4.23, 8.71], [2.65, 2.68, 8.72], [3.59, 1.15, 8.72], [-0.02, 1.48, 9.6], [3.62, 3.89, 9.6], [-0.01, 3.15, 10.12], [3.6, 2.21, 10.15], [0.68, 0.42, 10.37], [0.63, 3.54, 11.41], [2.86, 1.76, 11.6], [1.32, 0.81, 11.64], [1.34, 2.48, 12.18], [2.82, 0.08, 12.18], [3.79, 1.28, 13.04], [2.86, 2.8, 13.04], [0.35, 1.26, 13.06], [3.6, 4.32, 13.06], [2.8, 0.06, 13.93], [1.32, 2.47, 13.93], [2.82, 1.73, 14.46], [1.28, 0.79, 14.5], [0.69, 3.58, 14.7], [3.44, 2.12, 15.76], [0.54, 0.33, 15.95], [1.32, 3.96, 15.99], [4.15, 1.06, 16.53], [2.82, 3.23, 16.53], [3.79, 4.44, 17.39], [0.54, 1.38, 17.39], [0.35, 4.41, 17.41], [1.28, 2.9, 17.41], [2.8, 3.22, 18.28], [4.13, 1.04, 18.28], [0.5, 0.31, 18.81], [1.28, 3.94, 18.85], [3.51, 2.16, 19.05], [1.16, 0.73, 20.09], [0.53, 3.5, 20.31], [4.13, 2.53, 20.34], [4.14, 4.19, 20.86], [0.51, 1.83, 20.86], [1.47, 3.05, 21.76], [0.5, 4.57, 21.78], [3.14, 2.93, 21.75], [4.11, 1.45, 21.76], [0.54, 1.81, 22.59], [4.05, 4.15, 22.57], [0.45, 3.48, 23.21], [4.15, 2.52, 23.17], [1.27, 0.78, 23.3], [2.97, 4.98, 7.11], [2.25, 7.69, 7.42], [0.88, 6.84, 7.41], [0.78, 8.53, 7.83], [2.34, 6.0, 7.83], [3.3, 7.28, 8.71], [2.36, 8.81, 8.71], [-0.17, 7.26, 8.72], [0.77, 5.73, 8.72], [2.29, 6.05, 9.6], [0.81, 8.47, 9.6], [2.31, 7.72, 10.12], [0.79, 6.79, 10.15], [3.0, 4.99, 10.37], [2.95, 8.12, 11.41], [0.05, 6.33, 11.6], [3.64, 5.39, 11.64], [3.66, 7.06, 12.18], [0.01, 4.65, 12.18], [0.98, 5.86, 13.04], [0.05, 7.38, 13.04], [2.67, 5.84, 13.06], [0.78, 8.9, 13.06], [-0.02, 4.64, 13.93], [3.64, 7.05, 13.93], [0.01, 6.31, 14.46], [3.6, 5.36, 14.5], [3.01, 8.16, 14.7], [0.63, 6.69, 15.76], [2.86, 4.91, 15.95], [3.64, 8.54, 15.99], [1.34, 5.63, 16.53], [0.01, 7.81, 16.53], [0.98, 9.02, 17.39], [2.86, 5.95, 17.39], [2.67, 8.99, 17.41], [3.6, 7.47, 17.41], [-0.02, 7.79, 18.28], [1.32, 5.62, 18.28], [2.82, 4.89, 18.81], [3.6, 8.52, 18.85], [0.69, 6.73, 19.05], [3.43, 5.26, 20.1], [2.88, 8.05, 20.3], [1.33, 7.14, 20.33], [1.37, 8.81, 20.85], [2.81, 6.38, 20.84], [3.83, 7.57, 21.74], [2.92, 9.1, 21.73], [0.36, 7.6, 21.75], [1.23, 6.08, 21.75], [2.77, 6.33, 22.55], [1.38, 8.85, 22.57], [2.86, 8.02, 23.16], [1.41, 7.22, 23.13], [3.19, 5.12, 23.27], [2.37, 2.17, 46.65], [2.0, 7.61, 46.16], [5.01, 0.35, 45.55], [2.31, 4.85, 44.98], [4.89, 3.32, 44.37], [4.62, 6.8, 43.44], [2.39, 1.02, 43.03], [2.18, 4.57, 41.86], [4.77, 2.95, 41.2], [1.95, 7.53, 41.12], [4.49, 9.14, 40.42], [4.71, 5.61, 39.33], [2.3, 2.19, 39.0], [2.03, 7.81, 37.91], [5.06, 0.27, 37.2], [2.24, 4.84, 37.13], [4.84, 3.23, 36.43], [4.62, 6.77, 35.33], [2.39, 1.03, 35.01], [2.17, 4.57, 33.91], [4.77, 2.95, 33.22], [1.95, 7.53, 33.13], [4.49, 9.14, 32.44], [4.71, 5.61, 31.34], [2.3, 2.19, 31.02], [2.03, 7.81, 29.92], [5.06, 0.27, 29.22], [2.24, 4.84, 29.14], [4.86, 3.25, 28.56], [4.65, 6.61, 27.6], [2.38, 1.2, 27.21], [2.28, 4.43, 25.33], [4.87, 3.02, 25.52], [2.11, 7.59, 25.53], [5.04, 0.17, 24.84], [-0.33, 6.07, 24.24]], "relaxed_positions_A": [[0.65, 0.4, 7.11], [-0.07, 3.11, 7.42], [3.69, 2.27, 7.41], [3.6, 3.96, 7.83], [0.03, 1.42, 7.83], [0.99, 2.71, 8.71], [0.05, 4.23, 8.71], [2.65, 2.68, 8.72], [3.59, 1.15, 8.72], [-0.02, 1.48, 9.6], [3.62, 3.89, 9.6], [-0.01, 3.15, 10.12], [3.6, 2.21, 10.15], [0.68, 0.42, 10.37], [0.63, 3.54, 11.41], [2.86, 1.76, 11.6], [1.32, 0.81, 11.64], [1.34, 2.48, 12.18], [2.82, 0.08, 12.18], [3.79, 1.28, 13.04], [2.86, 2.8, 13.04], [0.35, 1.26, 13.06], [3.6, 4.32, 13.06], [2.8, 0.06, 13.93], [1.32, 2.47, 13.93], [2.82, 1.73, 14.46], [1.28, 0.79, 14.5], [0.69, 3.58, 14.7], [3.44, 2.12, 15.76], [0.54, 0.33, 15.95], [1.32, 3.96, 15.99], [4.15, 1.06, 16.53], [2.82, 3.23, 16.53], [3.79, 4.44, 17.39], [0.54, 1.38, 17.39], [0.35, 4.41, 17.41], [1.28, 2.9, 17.41], [2.8, 3.22, 18.28], [4.13, 1.04, 18.28], [0.5, 0.31, 18.81], [1.28, 3.94, 18.85], [3.51, 2.16, 19.05], [1.15, 0.71, 20.1], [0.54, 3.5, 20.32], [4.13, 2.52, 20.34], [4.13, 4.19, 20.87], [0.51, 1.81, 20.87], [1.47, 3.04, 21.77], [0.5, 4.56, 21.77], [3.14, 2.93, 21.76], [4.11, 1.45, 21.77], [0.54, 1.8, 22.61], [4.06, 4.16, 22.59], [0.45, 3.48, 23.21], [4.15, 2.52, 23.18], [1.25, 0.77, 23.32], [2.97, 4.98, 7.11], [2.25, 7.69, 7.42], [0.88, 6.84, 7.41], [0.78, 8.53, 7.83], [2.34, 6.0, 7.83], [3.3, 7.28, 8.71], [2.36, 8.81, 8.71], [-0.17, 7.26, 8.72], [0.77, 5.73, 8.72], [2.29, 6.05, 9.6], [0.81, 8.47, 9.6], [2.31, 7.72, 10.12], [0.79, 6.79, 10.15], [3.0, 4.99, 10.37], [2.95, 8.12, 11.41], [0.05, 6.33, 11.6], [3.64, 5.39, 11.64], [3.66, 7.06, 12.18], [0.01, 4.65, 12.18], [0.98, 5.86, 13.04], [0.05, 7.38, 13.04], [2.67, 5.84, 13.06], [0.78, 8.9, 13.06], [-0.02, 4.64, 13.93], [3.64, 7.05, 13.93], [0.01, 6.31, 14.46], [3.6, 5.36, 14.5], [3.01, 8.16, 14.7], [0.63, 6.69, 15.76], [2.86, 4.91, 15.95], [3.64, 8.54, 15.99], [1.34, 5.63, 16.53], [0.01, 7.81, 16.53], [0.98, 9.02, 17.39], [2.86, 5.95, 17.39], [2.67, 8.99, 17.41], [3.6, 7.47, 17.41], [-0.02, 7.79, 18.28], [1.32, 5.62, 18.28], [2.82, 4.89, 18.81], [3.6, 8.52, 18.85], [0.69, 6.73, 19.05], [3.43, 5.25, 20.11], [2.87, 8.05, 20.3], [1.32, 7.12, 20.33], [1.36, 8.8, 20.86], [2.8, 6.37, 20.86], [3.81, 7.56, 21.75], [2.91, 9.08, 21.75], [0.36, 7.59, 21.76], [1.24, 6.08, 21.75], [2.76, 6.33, 22.58], [1.38, 8.84, 22.61], [2.87, 8.01, 23.19], [1.38, 7.19, 23.17], [3.23, 5.14, 23.31], [2.4, 2.29, 46.97], [2.03, 7.72, 46.49], [5.04, 0.46, 45.87], [2.34, 4.97, 45.3], [4.91, 3.44, 44.69], [4.64, 6.92, 43.76], [2.42, 1.13, 43.35], [2.21, 4.68, 42.18], [4.79, 3.07, 41.52], [1.98, 7.65, 41.44], [4.52, 9.26, 40.74], [4.73, 5.72, 39.65], [2.33, 2.3, 39.33], [2.05, 7.92, 38.23], [5.08, 0.38, 37.53], [2.27, 4.96, 37.45], [4.86, 3.35, 36.75], [4.65, 6.88, 35.65], [2.42, 1.15, 35.33], [2.2, 4.68, 34.23], [4.79, 3.07, 33.54], [1.98, 7.65, 33.46], [4.52, 9.26, 32.76], [4.73, 5.72, 31.66], [2.33, 2.3, 31.34], [2.05, 7.92, 30.24], [5.08, 0.38, 29.54], [2.27, 4.96, 29.47], [4.88, 3.36, 28.68], [4.63, 6.75, 27.84], [2.37, 1.17, 27.42], [2.24, 4.41, 25.33], [4.82, 2.98, 25.58], [2.11, 7.55, 25.68], [5.05, 0.11, 24.9], [-0.37, 6.1, 24.45]], "largest_force_eV_per_A": 0.04}, "notes_on_the_results": {"warnings": ["The slab of B₆O carries a field, by which its levels are put 0.41 eV lower at the interface than in its middle. The values are less sure for that.", "Alone, the slab of B₆O has states deep in its gap, as a face that isn't fully reconstructed does. Its bare levels, the dipole and the work may therefore be far from a real surface's, and so may the line-up where the crystals hardly bond.", "The joined cell has next to no gap in r²SCAN, so the offsets depend on how the states there are filled."]}, "run_times": ["structure search with the learned potential PET-MAD and D3 (148 atoms): 497 s on 16 vCPUs (AMD EPYC).", "r²SCAN+rVV10 potentials and edges of a bulk crystal in our DFT code, 2 runs (12 to 14 atoms): 4 to 7 s each on 16 vCPUs (AMD EPYC).", "HSE06 band edges of a bulk crystal in our DFT code, 2 runs (12 to 14 atoms): 8 to 13 s each on 16 vCPUs (AMD EPYC, Intel Xeon).", "r²SCAN+rVV10 relaxation of a slab in our DFT code, 3 runs (36 to 148 atoms): 41 to 293 s each on 16 vCPUs (AMD EPYC).", "r²SCAN+rVV10 single point of a slab in our DFT code, 3 runs (36 to 148 atoms): 18 to 96 s each on 16 vCPUs (AMD EPYC)."]}